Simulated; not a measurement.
{"material": "Im-3m V(111) on R3m Sb₂TeSe₂(0001)", "family": "metals on semiconductors and insulators", "design": {"substrate": "Sb2TeSe2", "film": "V", "fit": 1}, "method": "One abrupt interface between two stoichiometric slabs in vacuum, at 0 K, with the film strained to the substrate. Indices are on the axes of each space group's standard setting. Each crystal was relaxed beforehand in r²SCAN+rVV10 in VASP. The learned potential PET-MAD ranked its faces and endings, and with D3 chose the arrangement, and but for magnetic metals and some other magnets set the film's thinning and inner displacements and each slab's far face, which DFT holds as they are. r²SCAN+rVV10 in our DFT code (PAW, 480 eV, dipole correction) relaxed up to 6 Å on each side of the interface, and the same atoms of each slab alone, for up to three pairs of endings. The values are those of the pair with the highest work of separation less the cost of its two cuts, which is the potential's less what the bare slabs gain in DFT. Band edges are those of the unstrained bulk crystals in HSE06, plus any spin–orbit shift, lined up by the atoms' potentials in each slab's middle, and followed to the interface along any field there. The spin–orbit shifts of Sb₂TeSe₂ are HSE06's own, on that build. They're how far the whole zone's edges move, against the mean potential, when the coupling is turned on. A bare slab's levels follow its field only until a band edge reaches the Fermi level, but the dipole follows it all the way, as the joined cell's levels do.", "check_against_measurements": {"summary": "The barriers were compared with published measurements on 249 pairs, whatever face was measured and with a pair's two barriers related by its measured gap, and were 0.45 eV off for electrons and 0.53 for holes (root mean square), with the largest misses on wide gaps. Their differences between two substrates under one metal beat predicting none, though for electrons only narrowly without the gaps of over 5 eV, but those between two metals on one substrate didn't: they were 0.44 eV off against 0.38, though 70% of those measured at 0.2 eV or more had the right sign. The works were compared with those of 62 pairs, mostly from liquid drops on ceramics or glass and then raised by 28% (the median by which the solid metals' calculated surface energies exceed their liquids' measured surface tensions), and were 0.76 J/m² too high on average, most of all on nitrides, SiC and diamond, and their differences were worse than predicting none (1.04 against 0.54 J/m²). The dipole is unchecked. Where two metals' barriers were calculated to differ by 0.65 eV or more, the measured difference was typically a third of that, so a ranking of metals is the calculation's, and may not hold in real contacts. The 25 electron barriers that were calculated at 0.6 eV or less, with 1.5 eV or more for holes, were 0.5 eV too low on average. About a fifth of the library was added after this comparison: most of its magnets, ordered alloys and semimetals, every crystal of over 24 atoms, and those with Pr, Nd or a noble gas. Eleven electron barriers with those metals, seven of them Cr's, were then 0.77 eV off, or 0.43 without Cr on BN, which was 2.2 eV too low. Three more were stopped unfinished.", "properties": {"electron barrier": {"bar": "missed, with an error in a change of substrate of 0.63 eV, against a bar of 0.40 and 1.31 for predicting no change", "least_change_taken_as_resolved": "0.65 eV"}, "hole barrier": {"bar": "missed, with an error in a change of substrate of 0.80 eV, against a bar of 0.40 and 1.71 for predicting no change", "least_change_taken_as_resolved": "0.8 eV"}}, "failed": {"a barrier's change between two metals on one substrate": "an error of 0.44 eV, against a bar of 0.40 and 0.38 for predicting no change", "work of separation": "an error in a change of 1.04 J/m², against a bar of 0.45 and 0.54 for predicting no change"}}, "known_limit": "Against measurements of liquid metals on crystals with a gap, this method's works of separation did worse than predicting no change. They are those of ideal, clean faces, and can be many times the measured ones, above all on diamond, SiC and nitrides. Our DFT code often warns that a k-mesh, which is shifted off Γ, lacks the crystal's symmetry. For 107 bulk crystals with that warning, the HSE06 gaps were within 0.1 eV of VASP's. Its effect on the slabs is untested.", "warnings": ["V is taken to have no magnetic order, and so has no spin here, whether or not r²SCAN would give it a moment.", "Nothing tests how far the two crystals would react in time, or whether this interface could be grown. Other faces, endings or oxygen contents can give very different values."], "caution": "Some of these results are doubtful; see the notes after them.", "substrate": {"formula": "Sb2TeSe2", "space_group": "R3m", "lattice_lengths_A": [4.113, 4.113, 29.757], "face": "(0001)", "cells_in_the_ending": 1, "outer_planes_before_relaxing": "Te, Sb at 1.8 Å", "on_the_relaxed_bare_face": "each element's outermost atom lies at a depth of 0.0 Å for Te, 1.8 Å for Sb and 3.6 Å for Se", "hse06_gap_eV": 0.33, "r2scan_rvv10_gap_without_spin_orbit_coupling_eV": 0.57, "spin_orbit_coupling_included": true, "bare_ionisation_energy_eV": null, "bare_electron_affinity_eV": null}, "film": {"formula": "V", "space_group": "Im-3m", "lattice_lengths_A": [2.979, 2.979, 2.979], "face": "(111)", "cells_in_the_ending": 1, "outer_planes_before_relaxing": "V, V at 0.9 Å, V at 1.7 Å, V at 2.6 Å", "note": "The lattice lengths are the unstrained crystal's, and the bare levels the strained film's.", "bare_work_function_eV": 3.68}, "fit": "1 cell of V(111) on 1 of Sb₂TeSe₂(0001), with [1-10] along [1-210], in 14.7 Å² and 29 atoms; the film is strained by −2.4% and −2.4% in the plane and +3.8% along its normal", "values": {"electron_barrier_eV": null, "hole_barrier_eV": null, "work_of_separation_J_per_m2": 2.49, "shortest_distance_across_A": 2.69, "interface_dipole_eV": null}, "standard_errors": {"electron_barrier_eV": null, "hole_barrier_eV": null, "interface_dipole_eV": null}, "definitions": {"electron_barrier_eV": "The substrate's conduction edge less the Fermi level.", "hole_barrier_eV": "The Fermi level less the substrate's valence edge.", "work_of_separation_J_per_m2": "The energy to part the interface into two relaxed slabs, with the film still strained.", "shortest_distance_across_A": "The shortest distance between an atom of the substrate and one of the film.", "interface_dipole_eV": "How far joining raises the film's levels against the substrate's, from where a common vacuum level puts them.", "standard_errors": "Rough allowances for tied endings, a field in a slab, charge in r²SCAN's bands or a semimetal's gap on the k-mesh. They aren't statistical, and leave out the method's own error."}, "search": ["the learned potential PET-MAD, with D3's dispersion, relaxed 32 placings, and has a work of separation of 2.61 J/m² for this one", "Sb₂TeSe₂ ends, before relaxing and in one cell of its face, in Te, Sb at 1.8 Å"], "other_endings": [], "bonding": "shortest distance across 2.69 Å (V–Te, the film's atom first); contacts within 1.17 times their covalent radii and 0.7 Å of both atoms' shortest: V–Te 47.8 per nm² at 2.69–3.03 Å", "structure": {"cell_A": [[4.113, 0.0, 0.0], [-2.057, 3.562, 0.0], [0.0, 0.0, 53.76]], "symbols": "Se Sb Se Sb Te Se Sb Se Sb Te Se Sb Se Sb Te V V V V V V V V V V V V V V", "substrate_atoms": 15, "positions_from_the_learned_potential_A": [[0.01, 2.37, 7.13], [-2.05, 3.56, 8.62], [2.06, 1.19, 10.46], [0.0, 2.37, 12.3], [0.0, 0.0, 14.07], [2.06, 1.19, 17.06], [-0.0, 2.37, 18.57], [0.0, 0.0, 20.38], [2.06, 1.19, 22.22], [0.0, 2.37, 23.99], [0.0, 0.0, 26.98], [2.06, 1.19, 28.49], [0.01, 2.37, 30.26], [3.66, 0.26, 32.21], [1.27, 1.64, 34.35], [-0.78, 2.84, 46.63], [3.33, 0.46, 45.82], [1.27, 1.65, 45.19], [-0.78, 2.84, 44.23], [3.33, 0.46, 43.33], [1.27, 1.65, 42.44], [-0.79, 2.84, 41.56], [3.32, 0.47, 40.67], [1.27, 1.65, 39.81], [-0.79, 2.84, 38.88], [3.32, 0.46, 38.01], [1.26, 1.65, 37.16], [-0.79, 2.83, 36.19], [3.32, 0.46, 35.48]], "relaxed_positions_A": [[0.01, 2.37, 7.13], [-2.05, 3.56, 8.62], [2.06, 1.19, 10.46], [0.0, 2.37, 12.3], [0.0, 0.0, 14.07], [2.06, 1.19, 17.06], [0.0, 2.37, 18.57], [0.0, 0.0, 20.38], [2.06, 1.19, 22.22], [0.0, 2.37, 23.99], [0.0, 0.0, 26.98], [2.06, 1.19, 28.49], [0.07, 2.34, 30.3], [3.34, 0.44, 32.25], [1.16, 1.71, 34.56], [-0.84, 2.86, 46.89], [3.27, 0.48, 46.08], [1.22, 1.67, 45.45], [-0.84, 2.86, 44.48], [3.27, 0.49, 43.59], [1.21, 1.68, 42.7], [-0.85, 2.87, 41.82], [3.27, 0.49, 40.97], [1.2, 1.68, 40.04], [-0.87, 2.88, 39.13], [3.24, 0.51, 38.31], [1.17, 1.7, 37.38], [-0.89, 2.89, 36.45], [3.21, 0.52, 35.83]], "largest_force_eV_per_A": 0.028}, "notes_on_the_results": {"warnings": ["The slab of Sb₂TeSe₂ carries a field. The values are less sure for that.", "In the slab of Sb₂TeSe₂, the elements' potentials have shifted from the bulk's by amounts that differ by 0.32 eV, and their mean places its edges.", "Alone, the slab of Sb₂TeSe₂ has states deep in its gap, as a face that isn't fully reconstructed does. Its bare levels, the dipole and the work may therefore be far from a real surface's, and so may the line-up where the crystals hardly bond.", "Spin–orbit coupling may close or invert Sb₂TeSe₂'s gap, so its edges may be out by a few tenths of an eV.", "The joined cell has rearranged, moving an atom of Te in Sb₂TeSe₂ by 1.2 Å, and another search could end elsewhere.", "The comparison with measurements had no search of the whole zone, and took every spin–orbit shift from r²SCAN, so it doesn't test how the edges of Sb₂TeSe₂ are found here."], "why_null": "Values of bare_ionisation_energy_eV, bare_electron_affinity_eV, electron_barrier_eV, hole_barrier_eV and interface_dipole_eV that aren't known to be sound are left out."}, "run_times": ["structure search with the learned potential PET-MAD and D3 (29 atoms): 84 s on 16 vCPUs (AMD EPYC).", "r²SCAN+rVV10 potentials and edges of a bulk crystal in our DFT code (5 atoms): 6 s on 16 vCPUs (AMD EPYC).", "HSE06 band edges of a bulk crystal in our DFT code (5 atoms): 21 s on 16 vCPUs (Intel Xeon).", "r²SCAN+rVV10 relaxation of a slab in our DFT code, 3 runs (14 to 29 atoms): 59 to 301 s each on 16 vCPUs (Intel Xeon).", "r²SCAN+rVV10 single point of a slab in our DFT code, 3 runs (14 to 29 atoms): 22 to 97 s each on 16 vCPUs (Intel Xeon).", "HSE06 band edges of Sb₂TeSe₂, at listed points and over the zone, in our DFT code (5 atoms): 22 s on 16 vCPUs (Intel Xeon).", "HSE06 band edges of Sb₂TeSe₂ over the zone, without and with spin–orbit coupling, each started from r²SCAN, in our DFT code (5 atoms): 251 s on 16 vCPUs (Intel Xeon)."]}